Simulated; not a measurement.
{"series": "Adsorption of the hydrogen halides on fluorinated α-Al₂O₃(1-102), with 8.2 terminal F and 8.2 bridging F per nm²", "what_changes": "the halogen", "about": "These values are gathered from the members' own records, and the series may have further members that aren't given here. A pair of members is compared in the methods that have both. The methods disagree on it if two put it in opposite orders, each by more than any stated margin, and it's otherwise too close to tell if one is within that margin. Signs are counted likewise. A percentage is null where the mean size is within the margin. Agreement between methods doesn't show that they're right.", "quantities": [{"quantity": "adsorption energy, in eV", "methods_and_checks": ["Plane-wave PAW DFT, with one adsorbate in a periodic slab's cell. A learned potential proposed the poses, r²SCAN+rVV10 relaxed the best, and the other functionals took its lowest structure, which they relaxed again on metals and left as it was elsewhere, so another form may be lower in them. Each value is for the lowest structure found in which the adsorbate stays whole, counted from the clean slab and the free adsorbate, and is negative for binding. A member that reacted in every start, or in effect in its lowest structure, is missing. Reactions weren't searched for and no barrier was calculated, so a member with no remark on a lower product may be only metastable too. Members can also differ in their cell, as each one's coverage shows, and unlike surfaces in their slab's thickness and in how fully they're ended."], "members": [{"member": "HF", "note": "0.8 per nm²; F bonded to the surface's Al at 1.78 Å, hydrogen-bonded, with 1 F–H bond much stretched, with 2 Al–O and 1 Al–F bonds of the slab opened; counted from a metastable form of the clean slab; its class is unchecked against measurements; its own record has a doubt", "r²SCAN+rVV10": -1.49, "rev-vdW-DF2": -1.29, "RPBE-D3": -1.09, "HSE06-D3": -1.3, "ωB97M-V": -1.37}, {"member": "HCl", "note": "0.8 per nm²; Cl bonded to the surface's Al at 2.26 Å, hydrogen-bonded, with 2 Al–O and 1 Al–F bonds of the slab opened; counted from a metastable form of the clean slab; its class is unchecked against measurements", "r²SCAN+rVV10": -0.94, "rev-vdW-DF2": -0.8, "RPBE-D3": -0.69, "HSE06-D3": -0.84, "ωB97M-V": -0.8}, {"member": "HBr", "note": "0.8 per nm²; Br bonded to the surface's Al at 2.41 Å, hydrogen-bonded, with 2 Al–O and 1 Al–F bonds of the slab opened; counted from a metastable form of the clean slab; its class is unchecked against measurements", "r²SCAN+rVV10": -0.86, "rev-vdW-DF2": -0.73, "RPBE-D3": -0.66, "HSE06-D3": -0.81, "ωB97M-V": -0.73}], "agreement": {"margin": 0.05, "all methods": {"on_each_member's_sign": {"agree": 3, "disagree": 0}, "on_each_pair's_order": {"agree": 2, "disagree": 0, "too_close_to_tell": 1}}, "rev-vdW-DF2 against r²SCAN+rVV10": {"on_each_member's_sign": {"agree": 3, "disagree": 0}, "on_each_pair's_order": {"agree": 3, "disagree": 0}, "mean_difference": 0.157, "mean_absolute_difference_as_percent_of_the_mean_size": 14.3, "mean_absolute_difference_in_changes_between_members_as_percent_of_their_mean_size": 11.1}, "RPBE-D3 against r²SCAN+rVV10": {"on_each_member's_sign": {"agree": 3, "disagree": 0}, "on_each_pair's_order": {"agree": 2, "disagree": 0, "too_close_to_tell": 1}, "mean_difference": 0.283, "mean_absolute_difference_as_percent_of_the_mean_size": 25.8, "mean_absolute_difference_in_changes_between_members_as_percent_of_their_mean_size": 31.7}, "HSE06-D3 against r²SCAN+rVV10": {"on_each_member's_sign": {"agree": 3, "disagree": 0}, "on_each_pair's_order": {"agree": 2, "disagree": 0, "too_close_to_tell": 1}, "mean_difference": 0.113, "mean_absolute_difference_as_percent_of_the_mean_size": 10.3, "mean_absolute_difference_in_changes_between_members_as_percent_of_their_mean_size": 22.2}, "ωB97M-V against r²SCAN+rVV10": {"on_each_member's_sign": {"agree": 3, "disagree": 0}, "on_each_pair's_order": {"agree": 3, "disagree": 0}, "mean_difference": 0.13, "mean_absolute_difference_as_percent_of_the_mean_size": 11.9, "mean_absolute_difference_in_changes_between_members_as_percent_of_their_mean_size": 3.2}}}]}